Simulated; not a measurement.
{"material": "P6₃/mmc Zr(0001) on P-62m CaP(10-10)", "family": "metals on semiconductors and insulators", "design": {"substrate": "CaP", "film": "Zr", "fit": 1}, "method": "One abrupt interface between two stoichiometric slabs in vacuum, at 0 K, with the film strained to the substrate. Indices are on the axes of each space group's standard setting. Each crystal was relaxed beforehand in r²SCAN+rVV10 in VASP. The learned potential PET-MAD ranked its faces and endings, and with D3 chose the arrangement, and but for magnetic metals and some other magnets set the film's thinning and inner displacements and each slab's far face, which DFT holds as they are. r²SCAN+rVV10 in our DFT code (PAW, 480 eV, dipole correction) relaxed up to 6 Å on each side of the interface, and the same atoms of each slab alone, for up to three pairs of endings. The values are those of the pair with the highest work of separation less the cost of its two cuts, which is the potential's less what the bare slabs gain in DFT. Band edges are those of the unstrained bulk crystals in HSE06, plus any spin–orbit shift from r²SCAN in VASP, lined up by the atoms' potentials in each slab's middle, and followed to the interface along any field there.", "check_against_measurements": {"summary": "The barriers were compared with published measurements on 249 pairs, whatever face was measured and with a pair's two barriers related by its measured gap, and were 0.45 eV off for electrons and 0.53 for holes (root mean square), with the largest misses on wide gaps. Their differences between two substrates under one metal beat predicting none, though for electrons only narrowly without the gaps of over 5 eV, but those between two metals on one substrate didn't: they were 0.44 eV off against 0.38, though 70% of those measured at 0.2 eV or more had the right sign. The works were compared with those of 62 pairs, mostly from liquid drops on ceramics or glass and then raised by 28% (the median by which the solid metals' calculated surface energies exceed their liquids' measured surface tensions), and were 0.76 J/m² too high on average, most of all on nitrides, SiC and diamond, and their differences were worse than predicting none (1.04 against 0.54 J/m²). The dipole is unchecked. Where two metals' barriers were calculated to differ by 0.65 eV or more, the measured difference was typically a third of that, so a ranking of metals is the calculation's, and may not hold in real contacts. The 25 electron barriers that were calculated at 0.6 eV or less, with 1.5 eV or more for holes, were 0.5 eV too low on average. About a fifth of the library was added after this comparison: most of its magnets, ordered alloys and semimetals, every crystal of over 24 atoms, and those with Pr, Nd or a noble gas. Eleven electron barriers with those metals, seven of them Cr's, were then 0.77 eV off, or 0.43 without Cr on BN, which was 2.2 eV too low. Three more were stopped unfinished.", "properties": {"electron barrier": {"bar": "missed, with an error in a change of substrate of 0.63 eV, against a bar of 0.40 and 1.31 for predicting no change", "least_change_taken_as_resolved": "0.65 eV"}, "hole barrier": {"bar": "missed, with an error in a change of substrate of 0.80 eV, against a bar of 0.40 and 1.71 for predicting no change", "least_change_taken_as_resolved": "0.8 eV"}}, "failed": {"a barrier's change between two metals on one substrate": "an error of 0.44 eV, against a bar of 0.40 and 0.38 for predicting no change", "work of separation": "an error in a change of 1.04 J/m², against a bar of 0.45 and 0.54 for predicting no change"}}, "known_limit": "Against measurements of liquid metals on crystals with a gap, this method's works of separation did worse than predicting no change. They are those of ideal, clean faces, and can be many times the measured ones, above all on diamond, SiC and nitrides.", "warnings": ["Nothing tests how far the two crystals would react in time, or whether this interface could be grown. Other faces, endings or oxygen contents can give very different values."], "caution": "Some of these results are doubtful; see the notes after them.", "substrate": {"formula": "CaP", "space_group": "P-62m", "lattice_lengths_A": [7.626, 7.626, 5.704], "face": "(10-10)", "cells_in_the_ending": 1, "outer_planes_before_relaxing": "CaP₂, Ca at 0.3 Å, Ca₂P₂ at 2.4 Å", "on_the_relaxed_bare_face": "each element's outermost atom lies at a depth of 0.0 Å for Ca and 0.0 Å for P", "hse06_gap_eV": 1.03, "r2scan_rvv10_gap_without_spin_orbit_coupling_eV": 0.59, "spin_orbit_coupling_included": false, "bare_ionisation_energy_eV": 3.34, "bare_electron_affinity_eV": 2.32}, "film": {"formula": "Zr", "space_group": "P6_3/mmc", "lattice_lengths_A": [3.236, 3.236, 5.14], "face": "(0001)", "cells_in_the_ending": 1, "outer_planes_before_relaxing": "Zr, Zr at 2.6 Å", "note": "The lattice lengths are the unstrained crystal's, and the bare levels the strained film's.", "bare_work_function_eV": 4.36}, "fit": "14 cells of Zr(0001) on 3 of CaP(10-10), with [1-100] along [0001], in 130.5 Å² and 214 atoms; the film is strained by +1.8% and +1.0% in the plane and −0.8% along its normal", "values": {"electron_barrier_eV": 0.15, "hole_barrier_eV": 0.87, "work_of_separation_J_per_m2": 2.34, "shortest_distance_across_A": 2.64, "interface_dipole_eV": 1.9}, "standard_errors": {"electron_barrier_eV": 0.2, "hole_barrier_eV": 0.2, "interface_dipole_eV": 0.2}, "definitions": {"electron_barrier_eV": "The substrate's conduction edge less the Fermi level.", "hole_barrier_eV": "The Fermi level less the substrate's valence edge.", "work_of_separation_J_per_m2": "The energy to part the interface into two relaxed slabs, with the film still strained.", "shortest_distance_across_A": "The shortest distance between an atom of the substrate and one of the film.", "interface_dipole_eV": "How far joining raises the film's levels against the substrate's, from where a common vacuum level puts them.", "standard_errors": "Rough allowances for tied endings, a field in a slab, charge in r²SCAN's bands or a semimetal's gap on the k-mesh. They aren't statistical, and leave out the method's own error."}, "search": ["the learned potential PET-MAD, with D3's dispersion, relaxed 32 placings, and has a work of separation of 2.51 J/m² for this one", "CaP ends, before relaxing and in one cell of its face, in CaP₂, Ca at 0.3 Å, Ca₂P₂ at 2.4 Å", "Zr ends, before relaxing and in one cell of its face, in Zr, Zr at 2.6 Å"], "other_endings": [], "bonding": "shortest distance across 2.64 Å (Zr–P, the film's atom first); contacts within 1.17 times their covalent radii and 0.7 Å of both atoms' shortest: Zr–P 13.8 per nm² at 2.64–3.23 Å, Zr–Ca 6.9 per nm² at 2.95–3.47 Å", "structure": {"cell_A": [[5.704, 0.0, 0.0], [0.0, 22.878, 0.0], [0.0, 0.0, 50.4]], "symbols": "Ca P P Ca Ca Ca P P Ca P P Ca Ca P P Ca Ca Ca P P Ca P P Ca Ca P P Ca Ca Ca P P Ca P P Ca Ca P P Ca Ca Ca P P Ca P P Ca Ca P P Ca Ca Ca P P Ca P P Ca Ca P P Ca Ca Ca P P Ca P P Ca Ca P P Ca Ca Ca P P Ca P P Ca Ca P P Ca Ca Ca P P Ca P P Ca Ca P P Ca Ca Ca P P Ca P P Ca Ca P P Ca Ca Ca P P Ca P P Ca Ca P P Ca Ca Ca P P Ca P P Ca Ca P P Ca Ca Ca P P Ca P P Ca Zr Zr Zr Zr Zr Zr Zr Zr Zr Zr Zr Zr Zr Zr Zr Zr Zr Zr Zr Zr Zr Zr Zr Zr Zr Zr Zr Zr Zr Zr Zr Zr Zr Zr Zr Zr Zr Zr Zr Zr Zr Zr Zr Zr Zr Zr Zr Zr Zr Zr Zr Zr Zr Zr Zr Zr Zr Zr Zr Zr Zr Zr Zr Zr Zr Zr Zr Zr Zr Zr", "substrate_atoms": 144, "positions_from_the_learned_potential_A": [[2.85, 5.47, 6.84], [4.59, 7.57, 6.88], [1.1, 7.57, 6.88], [0.0, 2.43, 7.12], [5.7, 6.14, 9.08], [2.85, 1.05, 9.01], [3.98, 3.79, 8.96], [1.73, 3.79, 8.96], [0.0, 2.62, 11.07], [4.56, 0.0, 11.22], [1.15, 0.0, 11.22], [2.85, 5.18, 11.38], [2.85, 1.36, 13.27], [4.56, 3.81, 13.42], [1.15, 3.81, 13.42], [0.0, 6.45, 13.59], [0.0, 2.35, 15.63], [2.85, 4.9, 15.63], [3.97, 7.63, 15.63], [1.73, 7.63, 15.63], [0.0, 6.45, 17.66], [4.56, 3.81, 17.83], [1.15, 3.81, 17.83], [2.85, 1.36, 17.99], [2.85, 5.18, 19.87], [4.56, 7.63, 20.03], [1.15, 7.63, 20.03], [0.0, 2.64, 20.2], [0.0, 6.16, 22.23], [2.85, 1.09, 22.23], [3.97, 3.81, 22.23], [1.73, 3.81, 22.23], [0.0, 2.64, 24.26], [4.56, 0.0, 24.43], [1.15, 0.0, 24.43], [2.85, 5.18, 24.59], [2.85, 1.35, 26.46], [4.54, 3.77, 26.69], [1.16, 3.77, 26.69], [5.7, 6.38, 26.67], [5.7, 2.39, 28.93], [2.85, 4.92, 28.84], [3.99, 22.87, 28.79], [1.7, 22.87, 28.8], [0.01, 6.58, 30.5], [4.52, 3.99, 31.24], [1.16, 3.97, 31.21], [2.85, 1.44, 30.97], [2.85, 13.09, 6.84], [4.59, 15.2, 6.88], [1.1, 15.19, 6.88], [0.0, 10.06, 7.12], [5.7, 13.77, 9.08], [2.85, 8.67, 9.01], [3.98, 11.41, 8.96], [1.73, 11.42, 8.96], [0.0, 10.25, 11.07], [4.56, 7.63, 11.22], [1.15, 7.63, 11.22], [2.85, 12.8, 11.38], [2.85, 8.99, 13.27], [4.56, 11.44, 13.42], [1.15, 11.44, 13.42], [0.0, 14.08, 13.59], [0.0, 9.98, 15.63], [2.85, 12.53, 15.63], [3.97, 15.25, 15.63], [1.73, 15.25, 15.63], [0.0, 14.08, 17.66], [4.56, 11.44, 17.83], [1.15, 11.44, 17.83], [2.85, 8.99, 17.99], [2.85, 12.8, 19.87], [4.56, 15.25, 20.03], [1.15, 15.25, 20.03], [0.0, 10.26, 20.2], [0.0, 13.79, 22.23], [2.85, 8.71, 22.23], [3.97, 11.44, 22.23], [1.73, 11.44, 22.23], [0.0, 10.26, 24.26], [4.56, 7.63, 24.43], [1.15, 7.63, 24.43], [2.85, 12.8, 24.59], [2.85, 9.02, 26.35], [4.55, 11.41, 26.7], [1.16, 11.41, 26.69], [0.0, 14.01, 26.67], [0.0, 9.97, 28.89], [2.85, 12.46, 28.87], [3.97, 7.61, 28.58], [1.74, 7.62, 28.58], [0.01, 13.9, 30.6], [4.46, 11.24, 31.38], [1.26, 11.29, 31.37], [2.85, 8.9, 30.82], [2.85, 20.72, 6.84], [4.59, 22.83, 6.88], [1.1, 22.82, 6.88], [0.0, 17.69, 7.12], [5.7, 21.4, 9.08], [2.85, 16.3, 9.01], [3.98, 19.04, 8.96], [1.73, 19.04, 8.96], [0.0, 17.87, 11.07], [4.56, 15.25, 11.22], [1.15, 15.25, 11.22], [2.85, 20.43, 11.38], [2.85, 16.61, 13.27], [4.56, 19.06, 13.42], [1.15, 19.06, 13.42], [0.0, 21.7, 13.59], [0.0, 17.6, 15.63], [2.85, 20.15, 15.63], [3.97, 22.88, 15.63], [1.73, 22.88, 15.63], [0.0, 21.7, 17.66], [4.56, 19.06, 17.83], [1.15, 19.06, 17.83], [2.85, 16.61, 17.99], [2.85, 20.43, 19.87], [4.56, 22.88, 20.03], [1.15, 22.88, 20.03], [0.0, 17.89, 20.2], [0.0, 21.41, 22.23], [2.85, 16.34, 22.23], [3.97, 19.06, 22.23], [1.73, 19.06, 22.23], [0.0, 17.89, 24.26], [4.56, 15.25, 24.43], [1.15, 15.25, 24.43], [2.85, 20.43, 24.59], [2.85, 16.62, 26.41], [4.55, 19.03, 26.72], [1.15, 19.03, 26.72], [5.7, 21.69, 26.75], [0.0, 17.63, 29.0], [2.85, 20.19, 28.8], [4.0, 15.14, 28.62], [1.71, 15.15, 28.63], [5.69, 21.55, 30.76], [4.02, 18.99, 31.28], [1.64, 19.0, 31.29], [2.87, 16.32, 30.81], [5.65, 5.91, 43.56], [0.91, 4.27, 41.15], [5.65, 5.91, 38.56], [0.96, 4.24, 35.89], [5.63, 5.78, 33.45], [5.65, 9.18, 43.56], [0.91, 7.54, 41.15], [5.65, 9.18, 38.56], [0.84, 7.56, 35.94], [5.67, 9.22, 33.16], [2.8, 7.54, 43.56], [3.76, 5.91, 41.15], [2.8, 7.54, 38.56], [3.76, 5.86, 35.99], [2.81, 7.5, 33.68], [5.65, 12.44, 43.56], [0.91, 10.81, 41.15], [5.65, 12.44, 38.56], [0.87, 10.76, 35.93], [5.64, 12.51, 33.51], [2.8, 10.81, 43.56], [3.76, 9.17, 41.15], [2.8, 10.81, 38.56], [3.82, 9.19, 36.0], [2.81, 10.76, 33.49], [5.65, 15.71, 43.56], [0.91, 14.08, 41.15], [5.65, 15.71, 38.56], [0.93, 14.1, 36.01], [5.63, 15.72, 33.54], [2.8, 14.08, 43.56], [3.76, 12.44, 41.15], [2.8, 14.08, 38.56], [3.72, 12.49, 35.99], [2.76, 14.18, 33.49], [5.65, 18.98, 43.56], [0.91, 17.35, 41.15], [5.65, 18.98, 38.56], [0.88, 17.35, 36.0], [5.66, 19.11, 33.37], [2.8, 17.35, 43.56], [3.76, 15.71, 41.15], [2.8, 17.35, 38.56], [3.76, 15.72, 35.99], [2.78, 17.49, 33.55], [5.65, 22.25, 43.56], [0.91, 20.61, 41.15], [5.65, 22.25, 38.56], [1.02, 20.55, 35.99], [5.64, 22.28, 33.83], [2.8, 20.61, 43.56], [3.76, 18.98, 41.15], [2.8, 20.62, 38.56], [3.8, 19.03, 35.95], [2.84, 20.68, 33.21], [5.65, 2.64, 43.56], [0.91, 1.0, 41.15], [5.65, 2.64, 38.56], [0.81, 1.08, 36.11], [5.69, 2.5, 33.24], [2.8, 1.01, 43.56], [3.76, 22.25, 41.15], [2.8, 1.01, 38.56], [3.71, 22.14, 36.11], [2.79, 0.95, 33.94], [2.8, 4.27, 43.56], [3.76, 2.64, 41.15], [2.8, 4.27, 38.56], [3.85, 2.73, 36.0], [2.81, 4.15, 33.3]], "relaxed_positions_A": [[2.85, 5.47, 6.84], [4.59, 7.57, 6.88], [1.1, 7.57, 6.88], [0.0, 2.43, 7.12], [5.7, 6.14, 9.08], [2.85, 1.05, 9.01], [3.98, 3.79, 8.96], [1.73, 3.79, 8.96], [0.0, 2.62, 11.07], [4.56, 0.0, 11.22], [1.15, 0.0, 11.22], [2.85, 5.18, 11.38], [2.85, 1.36, 13.27], [4.56, 3.81, 13.42], [1.15, 3.81, 13.42], [0.0, 6.45, 13.59], [0.0, 2.35, 15.63], [2.85, 4.9, 15.63], [3.97, 7.63, 15.63], [1.73, 7.63, 15.63], [0.0, 6.45, 17.66], [4.56, 3.81, 17.83], [1.15, 3.81, 17.83], [2.85, 1.36, 17.99], [2.85, 5.18, 19.87], [4.56, 7.63, 20.03], [1.15, 7.63, 20.03], [0.0, 2.64, 20.2], [0.0, 6.16, 22.23], [2.85, 1.09, 22.23], [3.97, 3.81, 22.23], [1.73, 3.81, 22.23], [0.0, 2.64, 24.26], [4.56, 0.0, 24.43], [1.15, 0.0, 24.43], [2.85, 5.18, 24.59], [2.85, 1.36, 26.47], [4.55, 3.78, 26.68], [1.15, 3.78, 26.68], [5.7, 6.39, 26.7], [5.69, 2.4, 28.97], [2.84, 4.9, 28.89], [3.97, 22.87, 28.78], [1.71, 22.87, 28.78], [-0.0, 6.53, 30.54], [4.46, 3.96, 31.23], [1.2, 3.95, 31.22], [2.84, 1.41, 30.99], [2.85, 13.09, 6.84], [4.59, 15.2, 6.88], [1.1, 15.19, 6.88], [0.0, 10.06, 7.12], [5.7, 13.77, 9.08], [2.85, 8.67, 9.01], [3.98, 11.41, 8.96], [1.73, 11.42, 8.96], [0.0, 10.25, 11.07], [4.56, 7.63, 11.22], [1.15, 7.63, 11.22], [2.85, 12.8, 11.38], [2.85, 8.99, 13.27], [4.56, 11.44, 13.42], [1.15, 11.44, 13.42], [0.0, 14.08, 13.59], [0.0, 9.98, 15.63], [2.85, 12.53, 15.63], [3.97, 15.25, 15.63], [1.73, 15.25, 15.63], [0.0, 14.08, 17.66], [4.56, 11.44, 17.83], [1.15, 11.44, 17.83], [2.85, 8.99, 17.99], [2.85, 12.8, 19.87], [4.56, 15.25, 20.03], [1.15, 15.25, 20.03], [0.0, 10.26, 20.2], [0.0, 13.79, 22.23], [2.85, 8.71, 22.23], [3.97, 11.44, 22.23], [1.73, 11.44, 22.23], [0.0, 10.26, 24.26], [4.56, 7.63, 24.43], [1.15, 7.63, 24.43], [2.85, 12.8, 24.59], [2.85, 9.01, 26.38], [4.55, 11.41, 26.68], [1.15, 11.41, 26.68], [-0.0, 14.02, 26.71], [-0.0, 9.97, 28.92], [2.85, 12.42, 28.92], [3.96, 7.6, 28.61], [1.73, 7.6, 28.6], [0.0, 13.89, 30.67], [4.46, 11.2, 31.37], [1.21, 11.22, 31.37], [2.84, 8.85, 30.88], [2.85, 20.72, 6.84], [4.59, 22.83, 6.88], [1.1, 22.82, 6.88], [0.0, 17.69, 7.12], [5.7, 21.4, 9.08], [2.85, 16.3, 9.01], [3.98, 19.04, 8.96], [1.73, 19.04, 8.96], [0.0, 17.87, 11.07], [4.56, 15.25, 11.22], [1.15, 15.25, 11.22], [2.85, 20.43, 11.38], [2.85, 16.61, 13.27], [4.56, 19.06, 13.42], [1.15, 19.06, 13.42], [0.0, 21.7, 13.59], [0.0, 17.6, 15.63], [2.85, 20.15, 15.63], [3.97, 22.88, 15.63], [1.73, 22.88, 15.63], [0.0, 21.7, 17.66], [4.56, 19.06, 17.83], [1.15, 19.06, 17.83], [2.85, 16.61, 17.99], [2.85, 20.43, 19.87], [4.56, 22.88, 20.03], [1.15, 22.88, 20.03], [0.0, 17.89, 20.2], [0.0, 21.41, 22.23], [2.85, 16.34, 22.23], [3.97, 19.06, 22.23], [1.73, 19.06, 22.23], [0.0, 17.89, 24.26], [4.56, 15.25, 24.43], [1.15, 15.25, 24.43], [2.85, 20.43, 24.59], [2.85, 16.61, 26.45], [4.56, 19.03, 26.71], [1.14, 19.03, 26.71], [5.7, 21.69, 26.78], [-0.01, 17.67, 29.06], [2.84, 20.17, 28.85], [3.98, 15.13, 28.68], [1.72, 15.14, 28.68], [5.7, 21.59, 30.81], [4.07, 19.05, 31.29], [1.58, 19.05, 31.3], [2.85, 16.41, 30.84], [5.65, 5.95, 43.55], [0.92, 4.31, 41.14], [5.66, 5.95, 38.55], [0.98, 4.31, 35.9], [5.65, 5.87, 33.49], [5.65, 9.21, 43.55], [0.92, 7.58, 41.14], [5.66, 9.21, 38.55], [0.82, 7.61, 35.94], [5.69, 9.22, 33.18], [2.8, 7.58, 43.55], [3.77, 5.94, 41.14], [2.8, 7.58, 38.55], [3.78, 5.87, 36.01], [2.83, 7.52, 33.74], [5.65, 12.48, 43.55], [0.92, 10.85, 41.14], [5.66, 12.48, 38.55], [0.91, 10.79, 35.94], [5.64, 12.54, 33.54], [2.8, 10.85, 43.55], [3.77, 9.21, 41.14], [2.8, 10.85, 38.55], [3.85, 9.27, 35.98], [2.82, 10.81, 33.46], [5.65, 15.75, 43.55], [0.92, 14.12, 41.14], [5.66, 15.75, 38.55], [0.93, 14.12, 36.04], [5.67, 15.74, 33.59], [2.8, 14.12, 43.55], [3.77, 12.48, 41.14], [2.8, 14.12, 38.55], [3.72, 12.51, 35.98], [2.8, 14.23, 33.54], [5.65, 19.02, 43.55], [0.92, 17.38, 41.14], [5.66, 19.02, 38.55], [0.89, 17.39, 35.99], [5.67, 19.12, 33.38], [2.8, 17.39, 43.55], [3.77, 15.75, 41.14], [2.8, 17.39, 38.55], [3.76, 15.76, 36.02], [2.81, 17.51, 33.57], [5.65, 22.29, 43.55], [0.92, 20.65, 41.14], [5.66, 22.29, 38.55], [1.05, 20.57, 35.97], [5.67, 22.34, 33.84], [2.8, 20.65, 43.55], [3.77, 19.02, 41.14], [2.8, 20.65, 38.55], [3.84, 19.06, 35.95], [2.85, 20.7, 33.21], [5.65, 2.68, 43.55], [0.92, 1.04, 41.14], [5.66, 2.68, 38.55], [0.82, 1.16, 36.1], [5.7, 2.57, 33.28], [2.8, 1.04, 43.55], [3.77, 22.29, 41.14], [2.8, 1.04, 38.55], [3.72, 22.14, 36.07], [2.79, 0.96, 33.93], [2.8, 4.31, 43.55], [3.77, 2.68, 41.14], [2.8, 4.31, 38.55], [3.85, 2.76, 35.99], [2.82, 4.24, 33.3]], "largest_force_eV_per_A": 0.064}, "notes_on_the_results": {"warnings": ["Alone, the slab of CaP has states deep in its gap, as a face that isn't fully reconstructed does. Its bare levels, the dipole and the work may therefore be far from a real surface's, and so may the line-up where the crystals hardly bond.", "The Fermi level has reached r²SCAN's own conduction band, whose carriers hold it back, so the barriers are less sure. The edges are read just behind the relaxed atoms."]}, "run_times": ["structure search with the learned potential PET-MAD and D3 (214 atoms): 425 s on 16 vCPUs (AMD EPYC).", "r²SCAN+rVV10 potentials and edges of a bulk crystal in our DFT code (12 atoms): 6 s on 16 vCPUs (AMD EPYC).", "HSE06 band edges of a bulk crystal in our DFT code (12 atoms): 13 s on 16 vCPUs (AMD EPYC).", "r²SCAN+rVV10 relaxation of a slab in our DFT code (214 atoms): 641 s on 60 vCPUs (Intel Xeon).", "r²SCAN+rVV10 single point of a slab in our DFT code (214 atoms): 534 s on 60 vCPUs (Intel Xeon).", "r²SCAN+rVV10 relaxation of a slab in our DFT code (144 atoms): 298 s on 16 vCPUs (Intel Xeon).", "r²SCAN+rVV10 single point of a slab in our DFT code (144 atoms): 277 s on 16 vCPUs (AMD EPYC).", "r²SCAN+rVV10 relaxation of a slab in our DFT code (70 atoms): 315 s on 16 vCPUs (Intel Xeon).", "r²SCAN+rVV10 single point of a slab in our DFT code (70 atoms): 271 s on 16 vCPUs (AMD EPYC)."]}